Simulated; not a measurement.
{"film": "amorphous In–Ga–Zn oxide (In:Ga:Zn = 2:2:1)", "defect": "one added Cl", "series": "Added Cl atoms in amorphous In–Ga–Zn oxide (In:Ga:Zn = 2:2:1), from site to site", "method": "Plane-wave PAW DFT in our DFT code, at the one k-point (¼, ¼, ¼) and at the film's own fixed lattice. r²SCAN found the structures, with the middle of a smooth cutoff at 330 eV in the searches and then at 540 eV. HSE06, DD-PBE0 and HISS are single points at those structures, at 510 eV. DD-PBE0 has 1/ε∞ = 0.278 of exact exchange, by the film's calculated ε∞, and HISS is a double range-separated hybrid. An even number of electrons was relaxed without spin, and then tested for a lower magnetic state in r²SCAN, but not in the hybrids. \"HSE06, relaxed\" is no single point, but has each structure converged again in HSE06. At each charge DFT relaxed starting structures about the site. Where a first round of those gave a form of the wanted sort, with an even number of electrons, a learned potential proposed more. The lowest form of that sort was taken, which needn't be the lowest in the cell. Where hops were searched, it then settled, step by step, into any lower minimum that it reaches with its charge kept, either over less than 0.2 eV or, if that minimum is no hop away, by a way no higher than its lowest hop. The film wasn't annealed about it. Only the ion Cl⁻ was searched, between the film's atoms or in the place of an O that it pushes out. The first starts lay within about 3.5 Å of the chosen O, and were followed wherever they relaxed to. A hop moves the defect by over 1.5 Å, or changes which anions are bonded to each other. It keeps its charge all the way, and in r²SCAN has a barrier back of at least 0.15 eV. Ways on which the charge leaves for a band weren't aimed at, and don't count. A move of under 2.5 Å counts only if the ion both loses a metal and gains one. Changing places with an O was hardly searched. A hop may only cross the void that it's in, and leaving that can take several times as much, so the lowest doesn't show how mobile it is. A hop's barrier is r²SCAN's highest saddle over the start, with no zero-point energy or correction for images. Where it has several, those within 0.1 eV of that one were tested too, and some lower ones, as where its prefactor is large. Its rate adds the waiting time over any of them that lengthens the wait by a quarter or more in some method. An untested one may still be the slowest. A rate is along that one way, and counts no time in any minimum but the start. A hop's end may fall further. A single hop may be undone, so these aren't the activation energies of diffusion. Climbing-image nudged elastic bands (NEBs) ran towards the likeliest neighbouring minima. A saddle was sought at each hump, and any that converged was relaxed down both sides, until saddles, or NEBs with no hump, joined the two ends, or a few rounds had run. The lowest hops found are given, with each sort of end in turn. Rates are from harmonic transition-state theory with quantum modes and no thermal expansion, times Skodje and Truhlar's tunnelling factor for a parabolic barrier. A prefactor is one saddle's rate divided by exp(−barrier/kT), so it includes the zero-point energy, which the barrier leaves out. Every method's rate has r²SCAN's prefactor, in which any other mode within 15 cm⁻¹ of zero counts as 15. The modes are the whole cell's, at the lower cutoff. Structures and charges are r²SCAN's. A way that was still unjoined after a few rounds of NEBs was dropped, unless those put it under every joined hop, in which case more were run. In, Ga and Zn count as bonded to O, F or N within 2.65, 2.35 and 2.5 Å, and to Cl within 0.35 more. Two anions are bonded within 2.1 Å, or 2.3 with Cl. A metal's count of O leaves out an added O₂. Its bond to O is broken or made if it passes that length by 0.15 Å on both sides.", "film's_making": "The film is modelled by 8 cubic, periodic and stoichiometric cells of 168 atoms, with no surface and no hydrogen of their own. A learned potential cooled each from a melt, at 10 K/ps from 1,900 to 700 K, at no pressure. r²SCAN relaxed the cells to zero pressure, though a cube keeps a shear stress of about 1 GPa, and aged them: it put a vacancy (neutral, and +2) or a proton at each O, or a hydride beside each metal atom, relaxed, undid that and relaxed again, and kept any form that was over 0.04 eV lower with no O–O or metal–metal bond. A wider search can still find lower ones. A sputtered or ALD film isn't made so, and its structure may differ.", "known_errors": "At 14 sites of seven such defects in two compositions, r²SCAN's search was repeated with about twice the starts and paths. Two, of F and Cl in an O's place, found lower starts and hadn't ended. Of the others' 14 lowest barriers, eight stayed within 0.05 eV, and six fell, by 3 to 23%, so a lower hop is often missed. Converged again in cells four times as large, in r²SCAN at the lower cutoff, 13 barriers moved by 0.06 eV (root mean square; 4% of their mean), and one of them by about 20%. Another, which moves 26 atoms, didn't converge there. At the same structures, 94 r²SCAN barriers, none of them O₂'s, differed in VASP by 0.05 eV (root mean square; 4% of their mean), and the oxide ion's by 9%. Against the RPA at the same structures, 131 barriers of F, Cl, N₂ and the oxide ion differed by 8% in r²SCAN, 4% in HSE06, 5% in DD-PBE0 and 14% in HISS (root mean squares, over their mean of 1.3 eV). These defects' prefactors weren't tested, and nor was the harmonic approximation.", "lab_check": "We know of no measured barrier or rate that is surely this defect's, so these values are unchecked.", "cell": {"atoms": "In28 Ga28 Zn14 O98", "side_Å": 12.9, "film's_density_g/cm³": 5.88}, "site": "cell 2, site 108, an O that was chosen at random, apart from its cell's others", "charges": [{"charge": "−1", "start": {"it_is": "a chloride ion", "its_anions": [{"atom": "Cl", "its_metals_(and_how_many_O_each_has)": "Ga at 2.48 Å (4 O), In at 2.63 Å (5 O), In at 2.82 Å (5 O), In at 2.87 Å (5 O)", "Bader_charge_e": -0.7}]}, "search": "21 relaxations at neighbouring places, 37 NEBs and 17 saddles, some of which may be the same", "hops": [{"hop": "Cl moves to another place", "its_move_Å": 2.43, "its_metals": {"kept": "none", "lost": "In3Ga", "gained": "Zn2"}, "saddles_on_the_way": 5, "at_the_highest": "a rearrangement on the way", "film's_change": {"furthest_move": "O by 3.22 Å", "move_over_0.5_Å": "9 O, 1 Cl, 2 Zn and 1 In", "bonds_broken": "4 In–O, 2 Ga–O and 2 Zn–O", "bonds_made": "6 In–O, 2 Ga–O and 2 Zn–O"}, "saddle": {"its_unstable_mode_moves_most": "O", "its_anions": [{"atom": "Cl", "its_metals_(and_how_many_O_each_has)": "Zn at 2.17 Å (4 O), Zn at 2.45 Å (4 O), Zn at 2.74 Å (4 O)", "Bader_charge_e": -0.66}], "moving_O's_metals": "Ga at 1.89 Å (5 O), Zn at 1.91 Å (4 O), In at 2.05 Å (5 O)", "atoms_within_3.5_Å_of_the_moving_O_xyz": "O 0.00 0.00 0.00; Ga 0.17 1.85 -0.36; Zn 1.80 -0.60 -0.26; In -2.02 -0.35 0.05; O -1.63 1.90 0.47; O 1.98 1.28 -1.17; O 1.60 -2.02 1.22; O 1.12 2.37 1.25; In 1.39 0.09 2.61; O -1.62 -2.44 0.67; Ga 0.11 -2.99 0.91; O 3.02 0.10 1.29; O -0.51 0.84 3.22; O -0.92 -2.25 -2.35; Cl 2.05 -2.11 -1.80; O -3.03 0.16 -1.71", "imaginary_wavenumber_cm⁻¹": 55}, "end": {"it_is": "a chloride ion", "its_anions": [{"atom": "Cl", "its_metals_(and_how_many_O_each_has)": "Zn at 2.14 Å (3 O), Zn at 2.42 Å (4 O)", "Bader_charge_e": -0.63}]}, "end_over_the_start_eV": {"r²SCAN": 0.9, "HSE06": 1.04, "DD-PBE0": 1.07, "HISS": 1.27, "HSE06, relaxed": 1.04}, "barrier_eV": {"r²SCAN": 1.47, "HSE06": 1.59, "DD-PBE0": 1.62, "HISS": 1.82, "HSE06, relaxed": 1.6}, "barrier's_range_across_methods": {"eV": 0.35, "percent_of_their_mean": 22}, "zero-point_change_eV": -0.04, "other_saddles_that_slow_it": [{"over_r²SCAN's_highest_eV": {"r²SCAN": -0.01, "HSE06": -0.03, "DD-PBE0": -0.04, "HISS": -0.09}, "imaginary_wavenumber_cm⁻¹": 49, "zero-point_change_eV": -0.02, "prefactor_THz": {"100 °C": 1.1, "250 °C": 0.95, "400 °C": 0.91}}, {"over_r²SCAN's_highest_eV": {"r²SCAN": -0.1, "HSE06": -0.08, "DD-PBE0": -0.08, "HISS": -0.05}, "imaginary_wavenumber_cm⁻¹": 97, "zero-point_change_eV": -0.06, "prefactor_THz": {"100 °C": 4.8, "250 °C": 3.4, "400 °C": 3.0}}], "rates": {"100 °C": {"prefactor_THz": 4.6, "log10_of_the_rate_per_second": {"r²SCAN": -7.8, "HSE06": -9.3, "DD-PBE0": -9.5, "HISS": -12.1, "HSE06, relaxed": -9.3}, "range_in_decades": 4.2}, "250 °C": {"prefactor_THz": 3.6, "log10_of_the_rate_per_second": {"r²SCAN": -2.2, "HSE06": -3.3, "DD-PBE0": -3.5, "HISS": -5.2, "HSE06, relaxed": -3.3}, "range_in_decades": 3.0}, "400 °C": {"prefactor_THz": 3.3, "log10_of_the_rate_per_second": {"r²SCAN": 0.9, "HSE06": 0.1, "DD-PBE0": -0.1, "HISS": -1.5, "HSE06, relaxed": 0.1}, "range_in_decades": 2.3}}, "notes": ["Its rates count the other saddles given too, while the barrier and the prefactor beside them are those of r²SCAN's highest alone. A height over it is from single points at both saddles, as the search left them, with spin tested only at a narrow gap. Relaxed HSE06 takes HSE06's.", "Much of the cell rearranges on the way, so its barrier and prefactor may depend strongly on the cell's size."]}, {"hop": "Cl moves to another place", "its_move_Å": 4.77, "its_metals": {"kept": "none", "lost": "In3Ga", "gained": "In2GaZn"}, "saddles_on_the_way": 5, "film's_change": {"furthest_move": "Cl by 4.77 Å", "move_over_0.5_Å": "1 Cl, 10 O, 3 Zn, 4 Ga and 1 In", "bonds_broken": "6 In–O, 1 Ga–O and 2 Zn–O", "bonds_made": "5 In–O, 4 Ga–O and 3 Zn–O"}, "saddle": {"its_unstable_mode_moves_most": "Cl", "its_anions": [{"atom": "Cl", "its_metals_(and_how_many_O_each_has)": "Zn at 2.35 Å (4 O), In at 2.60 Å (5 O), Zn at 2.69 Å (4 O)", "Bader_charge_e": -0.67}], "atoms_within_3.5_Å_of_the_moving_Cl_xyz": "Cl 0.00 0.00 0.00; Zn 0.69 -0.97 -2.03; In -1.66 0.40 1.97; O 0.50 0.71 2.54; Zn 2.19 -0.01 1.56; O 1.57 0.84 -2.24; O -0.70 -2.44 -1.38; Ga 0.50 2.40 1.54; O -2.84 0.97 0.22; O 2.39 1.74 0.61; O -0.96 -0.22 -2.96; O -1.34 -1.75 2.24; Ga 0.43 -2.30 2.36; In -0.13 1.75 -2.99", "imaginary_wavenumber_cm⁻¹": 57}, "end": {"it_is": "a chloride ion", "its_anions": [{"atom": "Cl", "its_metals_(and_how_many_O_each_has)": "Ga at 2.48 Å (5 O), In at 2.59 Å (5 O), Zn at 2.69 Å (4 O), In at 2.92 Å (5 O)", "Bader_charge_e": -0.67}]}, "end_over_the_start_eV": {"r²SCAN": 1.94, "HSE06": 2.2, "DD-PBE0": 2.26, "HISS": 2.64}, "barrier_eV": {"r²SCAN": 2.1, "HSE06": 2.22, "DD-PBE0": 2.25, "HISS": 2.48, "HSE06, relaxed": 2.23}, "barrier's_range_across_methods": {"eV": 0.39, "percent_of_their_mean": 17}, "zero-point_change_eV": -0.06, "rates": {"100 °C": {"prefactor_THz": 25.0, "log10_of_the_rate_per_second": {"r²SCAN": -14.9, "HSE06": -16.5, "DD-PBE0": -17.0, "HISS": -20.2, "HSE06, relaxed": -16.7}, "range_in_decades": 5.2}, "250 °C": {"prefactor_THz": 18.0, "log10_of_the_rate_per_second": {"r²SCAN": -6.9, "HSE06": -8.1, "DD-PBE0": -8.4, "HISS": -10.7, "HSE06, relaxed": -8.2}, "range_in_decades": 3.7}, "400 °C": {"prefactor_THz": 16.0, "log10_of_the_rate_per_second": {"r²SCAN": -2.5, "HSE06": -3.4, "DD-PBE0": -3.6, "HISS": -5.4, "HSE06, relaxed": -3.5}, "range_in_decades": 2.9}}, "notes": ["At the end, relaxing in HSE06 led to another structure, with a move of 0.6 Å, so that has no value.", "In HSE06, DD-PBE0 and HISS there is little or no barrier back, so the end wouldn't last.", "Much of the cell rearranges on the way, so its barrier and prefactor may depend strongly on the cell's size."]}], "barriers_of_the_other_hops_that_were_found,_in_r²SCAN_at_the_lower_cutoff_eV": [2.53, 2.71]}], "note_on_the_runs": "A run of rough relaxations has up to four, with the time of all and the steps of the longest.", "run_times": ["rough r²SCAN relaxations of a search, in our DFT code, 6 runs (169 atoms): 371 to 1,170 s each on 4 vCPUs (AMD EPYC).", "rough r²SCAN bands, with their saddles and descents, in our DFT code, 37 runs (169 atoms): 424 to 3,756 s each on 4 vCPUs (AMD EPYC, AMD EPYC 9755, Intel Xeon).", "r²SCAN saddle search and single point, in our DFT code, 2 runs (169 atoms): 204 to 306 s each on 8 vCPUs (AMD EPYC).", "single points in HSE06, DD-PBE0, HISS, with the search for lower states, in our DFT code, 4 runs (169 atoms): 42 to 74 s each on one H100.", "HSE06 saddle search and single point, in our DFT code, 2 runs (169 atoms): 32 to 41 s each on one H100.", "r²SCAN relaxation and single point, in our DFT code, 2 runs (169 atoms): 173 to 453 s each on 8 vCPUs (AMD EPYC, Intel Xeon).", "HSE06 relaxation and single point, in our DFT code, 2 runs (169 atoms): 23 to 25 s each on one H100.", "the whole cell's rough r²SCAN force constants, by finite differences, in our DFT code, 5 runs (169 atoms): 169 to 197 s each on one H100.", "single points in r²SCAN, HSE06, DD-PBE0, HISS, with the search for lower states, in our DFT code, 3 runs (169 atoms): 41 to 65 s each on one H100."]}